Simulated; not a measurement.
{"formula": "Ni5GaTe2", "space_group": "I4/mmm", "property": "orbital make-up of the electronic states", "method": {"name": "r²SCAN+rVV10, with Löwdin's projections of the states", "program": "our DFT code", "known_error": "In our tests on 61 crystals, our DFT code and VASP agreed within 0.05 eV on a centre and 1 point on a share nine times in ten, but another choice of orbitals often changes a share by 10 to 60% of itself, and typically moves a centre by 0.1 eV, or by 0.3 for an early metal's d and 0.7 for a metal's p."}, "notes": ["Our DFT code projects the states on free atoms' orbitals, made orthogonal by Löwdin's method, and our own script averages over energy, so counts and shares are approximate.", "A shell's centre is the mean energy of the middle 80% of its filled states, over all its element's atoms, and its marks are the means around their 10% and 90% points. Its count includes its share of the bonds, so a formally empty shell has one too.", "Energies are from the Fermi level, and states are counted down to −12 eV, or −17 for Ga 4s, Ga 4p, Te 5s and Te 5p. A shell may have gaps between its marks, so its centre is a mean and needn't be a level. Weight in a distant band can pull a mark far out, and the centre too.", "Densities of states are of both spins, and are converged to about 5%, except beside narrow peaks and in dips. Those at the Fermi level are averaged over about 0.1 eV, so beside a steep edge they take in its tail.", "The rest of the states lies in shells that aren't named, such as most elements' outer s, or in no orbital, as between the atoms. Most metals' empty p shells aren't projected on, so their neighbours' counts and shares take in part of that weight.", "These states are calculated without spin–orbit coupling, which would split Te 5p."], "caution": "The crystal's structure or ground state is in some doubt; see the notes after the results.", "structure": {"cell": {"a": 3.644, "c": 19.439}, "sites": [["Ni", "2a", 0, 0, 0], ["Ni", "8g", 0, 0.5, 0.086], ["Ga", "2b", 0, 0, 0.5], ["Te", "4e", 0, 0, 0.1725]], "relaxed_in": "r²SCAN+rVV10", "starting_structure": "a guess, made by putting other elements into another crystal's structure, and relaxing or resizing it with learned potentials"}, "values": {"filled_shells": {"Ni 3d": {"electrons_per_atom": 8.9, "centre_eV": -2.05, "lower_mark_eV": -3.9, "upper_mark_eV": -0.8}, "Ga 4s": {"electrons_per_atom": 1.3, "centre_eV": -7.73, "lower_mark_eV": -9.6, "upper_mark_eV": -2.7}, "Ga 4p": {"electrons_per_atom": 2.6, "centre_eV": -4.27, "lower_mark_eV": -6.9, "upper_mark_eV": -1.9}, "Te 5s": {"electrons_per_atom": 1.9, "centre_eV": -11.94, "lower_mark_eV": -13.0, "upper_mark_eV": -6.7}, "Te 5p": {"electrons_per_atom": 4.2, "centre_eV": -3.8, "lower_mark_eV": -5.9, "upper_mark_eV": -1.0}}, "states_at_the_fermi_level_per_eV_per_atom": 0.36, "mean_states_per_eV_per_atom_in_ranges_from_the_fermi_level": {"−1.5 to 0 eV": 1.49, "−0.3 to 0 eV": 0.4, "0 to 0.3 eV": 0.43, "0 to 1.5 eV": 0.51}, "shares_at_the_fermi_level_percent": {"Ni 3d": 66, "Te 5p": 25, "Ga 4p": 4, "the rest": 5}, "states_at_the_fermi_level_per_eV_per_atom_of_its_element": {"Ni 3d": 0.38, "Ga 4s": 0.005, "Ga 4p": 0.1, "Te 5s": 0.005, "Te 5p": 0.36}}, "ground_state": {"method": "r²SCAN+rVV10", "program": "our DFT code", "energy_above_hull_meV_per_atom": 0, "magnetic_order": "antiferromagnetic", "kind_of_order_is_decided_in_this_method": false}, "notes_on_the_results": {"notes": ["Within 1.5 eV of the Fermi level the density of states, per eV and atom and averaged over about 0.1 eV, is highest (2.57) at −1.15 eV. It stays above half of that from −2.73 to −0.78 eV, which reaches beyond those 1.5 eV. Within 1.5 eV of the Fermi level it is lowest (0.36) at the Fermi level.", "The remaining notes are on the crystal's structure and ground state.", "The magnetic order is undecided, since the lowest states are too close to rank with confidence. Only some starts reach its moments, and DFT often gives such a metal moments that the real one lacks, so this one's may not be real."]}, "run_times": {"this_property": ["Our DFT code, r²SCAN+rVV10 single point with density of states (8 atoms, 10×10×10 k-mesh, 18×18×18 k-mesh for the density of states, spin-polarised): 2.6 min on 16 vCPUs (AMD EPYC)."]}}